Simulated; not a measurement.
{"material": "P2₁/m TiS₃(001) on Fm-3m CaSe(100)", "family": "junctions of semiconductors and insulators", "design": {"substrate": "CaSe", "film": "TiS3", "fit": 1}, "method": "One abrupt interface between two stoichiometric slabs in vacuum, at 0 K, with the film strained to the substrate. Indices are on the axes of each space group's standard setting. Each crystal was relaxed beforehand in r²SCAN+rVV10 in VASP. The learned potential PET-MAD ranked its faces and endings, and with D3 chose the arrangement, and but for magnetic metals and some other magnets set the film's thinning and inner displacements and each slab's far face, which DFT holds as they are. r²SCAN+rVV10 in our DFT code (PAW, 480 eV, dipole correction) relaxed up to 6 Å on each side of the interface, and the same atoms of each slab alone, for up to three pairs of endings. The values are those of the pair with the highest work of separation less the cost of its two cuts, which is the potential's less what the bare slabs gain in DFT. Band edges are those of the unstrained bulk crystals in HSE06, plus any spin–orbit shift from r²SCAN in VASP, lined up by the atoms' potentials in each slab's middle, and followed to the interface along any field there.", "check_against_measurements": {"summary": "The valence offsets were compared with published measurements on 103 pairs, whatever face was measured, and the conduction offsets on 40, many of them derived from measured gaps. They were 0.91 and 0.93 eV off (root mean square). Half of the valence offsets were within 0.38 eV, but 19 missed by over 1 eV, and the worst by 3.9 eV. Sorted afterwards, those with a face that is said to be made neutral by a partly filled plane, or with a warning of a field, did no better than predicting no change, and those with a gap of over 6 eV were about 1.2 eV off. The work and the dipole are unchecked. About a fifth of the library was added after this comparison: most of its magnets, ordered alloys and semimetals, every crystal of over 24 atoms, and those with Pr, Nd or a noble gas.", "properties": {"valence offset": {"bar": "missed, with a mean error in a change of 0.92 eV, against a bar of 0.35 and 1.76 for predicting no change", "least_change_taken_as_resolved": "0.95 eV"}, "conduction offset": {"bar": "missed, with a mean error in a change of 0.70 eV, against a bar of 0.35 and 1.42 for predicting no change", "least_change_taken_as_resolved": "0.95 eV"}}}, "known_limit": "Our DFT code often warns that a k-mesh, which is shifted off Γ, lacks the crystal's symmetry. For 107 bulk crystals with that warning, the HSE06 gaps were within 0.1 eV of VASP's. Its effect on the slabs is untested.", "warnings": ["Nothing tests how far the two crystals would react in time, or whether this interface could be grown. Other faces, endings or oxygen contents can give very different values."], "caution": "Some of these results are doubtful; see the notes after them.", "substrate": {"formula": "CaSe", "space_group": "Fm-3m", "lattice_lengths_A": [5.92, 5.92, 5.92], "face": "(100)", "cells_in_the_ending": 1, "outer_planes_before_relaxing": "CaSe, CaSe at 3.0 Å", "on_the_relaxed_bare_face": "each element's outermost atom lies at a depth of 0.0 Å for Se and 0.1 Å for Ca", "hse06_gap_eV": 2.85, "r2scan_rvv10_gap_without_spin_orbit_coupling_eV": 2.46, "spin_orbit_coupling_included": true, "bare_ionisation_energy_eV": 5.03, "bare_electron_affinity_eV": 2.18}, "film": {"formula": "TiS3", "space_group": "P2_1/m", "lattice_lengths_A": [4.988, 3.403, 8.81], "face": "(001)", "cells_in_the_ending": 1, "outer_planes_before_relaxing": "S₂, Ti at 1.5 Å, S at 2.4 Å", "on_the_relaxed_bare_face": "each element's outermost atom lies at a depth of 0.0 Å for S and 1.5 Å for Ti", "note": "The lattice lengths are the unstrained crystal's, and the bare levels the strained film's.", "hse06_gap_eV": 1.09, "r2scan_rvv10_gap_without_spin_orbit_coupling_eV": 0.49, "spin_orbit_coupling_included": false, "bare_ionisation_energy_eV": 5.92, "bare_electron_affinity_eV": 4.83}, "fit": "6 cells of TiS₃(001) on 6 of CaSe(100), with [1-20] along [011], in 105.2 Å² and 228 atoms; the film is strained by +4.6% and −1.3% in the plane and −0.6% along its normal", "values": {"valence_offset_eV": -0.65, "conduction_offset_eV": -2.41, "work_of_separation_J_per_m2": 0.34, "shortest_distance_across_A": 3.25, "interface_dipole_eV": 0.24, "alignment": "staggered (type II), with the lower conduction edge in TiS₃ and the higher valence edge in CaSe"}, "standard_errors": {"valence_offset_eV": 0.2, "conduction_offset_eV": 0.2, "interface_dipole_eV": 0.2}, "definitions": {"valence_offset_eV": "The film's valence edge less the substrate's.", "conduction_offset_eV": "The film's conduction edge less the substrate's.", "work_of_separation_J_per_m2": "The energy to part the interface into two relaxed slabs, with the film still strained.", "shortest_distance_across_A": "The shortest distance between an atom of the substrate and one of the film.", "interface_dipole_eV": "How far joining raises the film's levels against the substrate's, from where a common vacuum level puts them.", "standard_errors": "Rough allowances for tied endings, a field in a slab, charge in r²SCAN's bands or a semimetal's gap on the k-mesh. They aren't statistical, and leave out the method's own error."}, "search": ["the learned potential PET-MAD, with D3's dispersion, relaxed 32 placings, and has a work of separation of 0.43 J/m² for this one", "CaSe ends, before relaxing and in one cell of its face, in CaSe, CaSe at 3.0 Å", "TiS₃ ends, before relaxing and in one cell of its face, in S₂, Ti at 1.5 Å, S at 2.4 Å"], "other_endings": [], "bonding": "shortest distance across 3.25 Å (S–Ca, the film's atom first); contacts within 1.17 times their covalent radii and 0.7 Å of both atoms' shortest: S–Ca 1.9 per nm² at 3.25–3.27 Å", "structure": {"cell_A": [[8.373, 0.0, 0.0], [0.0, 12.559, 0.0], [0.0, 0.0, 57.6]], "symbols": "Ca Se Ca Se Ca Se Ca Se Ca Se Ca Se Ca Se Ca Se Ca Se Ca Se Ca Se Ca Se Ca Se Ca Se Ca Se Ca Se Ca Se Ca Se Ca Se Ca Se Ca Se Ca Se Ca Se Ca Se Ca Se Ca Se Ca Se Ca Se Ca Se Ca Se Ca Se Ca Se Ca Se Ca Se Ca Se Ca Se Ca Se Ca Se Ca Se Ca Se Ca Se Ca Se S S Ti S S Ti S S S S Ti S S Ti S S S S Ti S S Ti S S S S Ti S S Ti S S S S Ti S S Ti S S S S Ti S S Ti S S S S Ti S S Ti S S S S Ti S S Ti S S S S Ti S S Ti S S S S Ti S S Ti S S S S Ti S S Ti S S S S Ti S S Ti S S S S Ti S S Ti S S S S Ti S S Ti S S S S Ti S S Ti S S S S Ti S S Ti S S S S Ti S S Ti S S S S Ti S S Ti S S", "substrate_atoms": 84, "positions_from_the_learned_potential_A": [[0.0, 12.56, 6.89], [2.09, 2.09, 6.78], [2.09, 2.09, 9.75], [8.37, 12.56, 9.79], [0.0, 0.0, 12.73], [2.09, 2.09, 12.73], [2.09, 2.09, 15.69], [0.0, 0.0, 15.69], [0.0, 0.0, 18.65], [2.09, 2.09, 18.65], [2.09, 2.1, 21.63], [0.0, 0.01, 21.59], [8.35, 0.01, 24.57], [2.09, 2.12, 24.5], [0.0, 4.19, 6.89], [2.09, 6.28, 6.78], [2.09, 6.28, 9.75], [8.37, 4.19, 9.79], [0.0, 4.19, 12.73], [2.09, 6.28, 12.73], [2.09, 6.28, 15.69], [0.0, 4.19, 15.69], [0.0, 4.19, 18.65], [2.09, 6.28, 18.65], [2.09, 6.28, 21.63], [8.37, 4.2, 21.59], [0.01, 4.2, 24.57], [2.08, 6.29, 24.51], [0.0, 8.37, 6.89], [2.09, 10.46, 6.78], [2.09, 10.47, 9.75], [8.37, 8.37, 9.79], [0.0, 8.37, 12.73], [2.09, 10.47, 12.73], [2.09, 10.47, 15.69], [0.0, 8.37, 15.69], [0.0, 8.37, 18.65], [2.09, 10.47, 18.65], [2.09, 10.48, 21.65], [8.37, 8.38, 21.6], [8.37, 8.39, 24.56], [2.1, 10.48, 24.56], [4.19, 12.56, 6.89], [6.28, 2.09, 6.78], [6.28, 2.09, 9.75], [4.18, 12.56, 9.79], [4.19, 0.0, 12.73], [6.28, 2.09, 12.73], [6.28, 2.09, 15.69], [4.19, 0.0, 15.69], [4.19, 0.0, 18.65], [6.28, 2.09, 18.65], [6.28, 2.1, 21.63], [4.18, 0.01, 21.59], [4.17, 0.02, 24.59], [6.28, 2.1, 24.51], [4.19, 4.19, 6.89], [6.28, 6.28, 6.78], [6.28, 6.28, 9.75], [4.18, 4.19, 9.79], [4.19, 4.19, 12.73], [6.28, 6.28, 12.73], [6.28, 6.28, 15.69], [4.19, 4.19, 15.69], [4.19, 4.19, 18.65], [6.28, 6.28, 18.65], [6.28, 6.28, 21.64], [4.19, 4.2, 21.59], [4.2, 4.19, 24.58], [6.27, 6.29, 24.55], [4.19, 8.37, 6.89], [6.28, 10.46, 6.78], [6.28, 10.47, 9.75], [4.18, 8.37, 9.79], [4.19, 8.37, 12.73], [6.28, 10.47, 12.73], [6.28, 10.47, 15.69], [4.19, 8.37, 15.69], [4.19, 8.37, 18.65], [6.28, 10.47, 18.65], [6.28, 10.48, 21.63], [4.18, 8.38, 21.59], [4.19, 8.38, 24.55], [6.28, 10.49, 24.52], [0.86, 0.68, 50.81], [7.64, 3.22, 50.82], [0.06, 5.09, 49.34], [1.46, 2.99, 48.43], [7.04, 4.04, 47.6], [0.06, 1.94, 46.7], [0.87, 3.82, 45.22], [2.04, 2.16, 45.2], [7.09, 3.92, 42.15], [8.26, 2.26, 42.14], [0.7, 4.13, 40.66], [2.09, 2.03, 39.76], [7.67, 3.08, 38.91], [0.7, 0.99, 38.01], [1.51, 2.87, 36.54], [8.26, 5.39, 36.51], [7.73, 2.96, 33.47], [0.53, 1.3, 33.46], [1.33, 3.18, 31.98], [8.32, 5.25, 31.08], [8.31, 2.13, 30.24], [6.9, 4.24, 29.34], [2.09, 1.94, 28.0], [0.47, 4.47, 27.73], [0.86, 6.96, 50.81], [7.64, 9.5, 50.82], [0.06, 11.37, 49.34], [1.46, 9.27, 48.43], [7.04, 10.32, 47.6], [0.06, 8.22, 46.7], [0.87, 10.1, 45.22], [2.04, 8.44, 45.2], [7.09, 10.2, 42.15], [8.26, 8.54, 42.14], [0.7, 10.41, 40.66], [2.09, 8.31, 39.76], [7.67, 9.36, 38.91], [0.7, 7.27, 38.01], [1.51, 9.15, 36.54], [8.26, 11.67, 36.51], [7.73, 9.24, 33.47], [0.53, 7.58, 33.46], [1.33, 9.46, 31.98], [8.3, 11.57, 31.07], [8.31, 8.41, 30.24], [6.89, 10.51, 29.35], [2.16, 8.14, 27.81], [0.53, 10.67, 27.94], [3.65, 2.77, 50.81], [2.05, 5.31, 50.82], [2.85, 7.18, 49.34], [4.25, 5.08, 48.43], [1.46, 6.13, 47.6], [2.85, 4.04, 46.7], [3.66, 5.92, 45.22], [4.83, 4.25, 45.2], [1.51, 6.01, 42.15], [2.68, 4.35, 42.14], [3.49, 6.22, 40.66], [4.88, 4.13, 39.76], [2.09, 5.18, 38.91], [3.49, 3.08, 38.01], [4.3, 4.96, 36.54], [2.68, 7.49, 36.51], [2.15, 5.06, 33.47], [3.32, 3.39, 33.46], [4.12, 5.27, 31.98], [2.72, 7.37, 31.09], [2.73, 4.22, 30.24], [1.36, 6.31, 29.35], [4.92, 3.94, 27.75], [3.38, 6.51, 27.94], [3.65, 9.05, 50.81], [2.05, 11.59, 50.82], [2.85, 0.9, 49.34], [4.25, 11.36, 48.43], [1.46, 12.41, 47.6], [2.85, 10.32, 46.7], [3.66, 12.2, 45.22], [4.83, 10.53, 45.2], [1.51, 12.29, 42.15], [2.68, 10.63, 42.14], [3.49, 12.5, 40.66], [4.88, 10.41, 39.76], [2.09, 11.46, 38.91], [3.49, 9.36, 38.01], [4.3, 11.24, 36.54], [2.68, 1.21, 36.51], [2.15, 11.34, 33.47], [3.32, 9.67, 33.46], [4.12, 11.55, 31.98], [2.73, 1.06, 31.09], [2.73, 10.5, 30.24], [1.34, 0.02, 29.34], [4.87, 10.32, 27.93], [3.32, 0.33, 27.75], [6.44, 4.86, 50.81], [4.84, 7.41, 50.82], [5.65, 9.28, 49.34], [7.04, 7.17, 48.43], [4.25, 8.22, 47.6], [5.65, 6.13, 46.7], [6.45, 8.01, 45.22], [7.62, 6.35, 45.2], [4.3, 8.1, 42.15], [5.47, 6.44, 42.14], [6.28, 8.32, 40.66], [7.67, 6.22, 39.76], [4.88, 7.27, 38.91], [6.28, 5.17, 38.01], [7.09, 7.06, 36.54], [5.47, 9.58, 36.51], [4.94, 7.15, 33.47], [6.11, 5.49, 33.46], [6.91, 7.36, 31.98], [5.53, 9.45, 31.09], [5.52, 6.32, 30.24], [4.12, 8.41, 29.36], [7.72, 6.16, 27.96], [6.07, 8.68, 27.8], [6.44, 11.14, 50.81], [4.84, 1.13, 50.82], [5.65, 3.0, 49.34], [7.04, 0.89, 48.43], [4.25, 1.94, 47.6], [5.65, 12.41, 46.7], [6.45, 1.73, 45.22], [7.62, 0.07, 45.2], [4.3, 1.83, 42.15], [5.47, 0.16, 42.14], [6.28, 2.04, 40.66], [7.67, 12.5, 39.76], [4.88, 0.99, 38.91], [6.28, 11.45, 38.01], [7.09, 0.78, 36.54], [5.47, 3.3, 36.51], [4.94, 0.87, 33.47], [6.11, 11.77, 33.46], [6.91, 1.08, 31.98], [5.51, 3.2, 31.09], [5.52, 0.04, 30.24], [4.12, 2.13, 29.37], [7.78, 12.36, 27.73], [6.15, 2.33, 28.0]], "relaxed_positions_A": [[0.0, 12.56, 6.89], [2.09, 2.09, 6.78], [2.09, 2.09, 9.75], [8.37, 12.56, 9.79], [0.0, 0.0, 12.73], [2.09, 2.09, 12.73], [2.09, 2.09, 15.69], [0.0, 0.0, 15.69], [0.0, 0.0, 18.65], [2.09, 2.09, 18.65], [2.09, 2.1, 21.61], [0.0, 0.01, 21.6], [8.36, 0.01, 24.51], [2.09, 2.11, 24.56], [0.0, 4.19, 6.89], [2.09, 6.28, 6.78], [2.09, 6.28, 9.75], [8.37, 4.19, 9.79], [0.0, 4.19, 12.73], [2.09, 6.28, 12.73], [2.09, 6.28, 15.69], [0.0, 4.19, 15.69], [0.0, 4.19, 18.65], [2.09, 6.28, 18.65], [2.09, 6.28, 21.61], [8.37, 4.19, 21.59], [0.01, 4.2, 24.51], [2.09, 6.29, 24.56], [0.0, 8.37, 6.89], [2.09, 10.46, 6.78], [2.09, 10.47, 9.75], [8.37, 8.37, 9.79], [0.0, 8.37, 12.73], [2.09, 10.47, 12.73], [2.09, 10.47, 15.69], [0.0, 8.37, 15.69], [0.0, 8.37, 18.65], [2.09, 10.47, 18.65], [2.09, 10.47, 21.62], [8.37, 8.38, 21.6], [8.37, 8.38, 24.5], [2.1, 10.47, 24.59], [4.19, 12.56, 6.89], [6.28, 2.09, 6.78], [6.28, 2.09, 9.75], [4.18, 12.56, 9.79], [4.19, 0.0, 12.73], [6.28, 2.09, 12.73], [6.28, 2.09, 15.69], [4.19, 0.0, 15.69], [4.19, 0.0, 18.65], [6.28, 2.09, 18.65], [6.28, 2.1, 21.61], [4.18, 0.0, 21.6], [4.17, 0.0, 24.52], [6.28, 2.1, 24.56], [4.19, 4.19, 6.89], [6.28, 6.28, 6.78], [6.28, 6.28, 9.75], [4.18, 4.19, 9.79], [4.19, 4.19, 12.73], [6.28, 6.28, 12.73], [6.28, 6.28, 15.69], [4.19, 4.19, 15.69], [4.19, 4.19, 18.65], [6.28, 6.28, 18.65], [6.28, 6.28, 21.62], [4.19, 4.19, 21.6], [4.19, 4.2, 24.52], [6.27, 6.29, 24.59], [4.19, 8.37, 6.89], [6.28, 10.46, 6.78], [6.28, 10.47, 9.75], [4.18, 8.37, 9.79], [4.19, 8.37, 12.73], [6.28, 10.47, 12.73], [6.28, 10.47, 15.69], [4.19, 8.37, 15.69], [4.19, 8.37, 18.65], [6.28, 10.47, 18.65], [6.28, 10.47, 21.61], [4.19, 8.38, 21.59], [4.19, 8.38, 24.48], [6.29, 10.47, 24.56], [0.86, 0.68, 50.81], [7.63, 3.22, 50.82], [0.06, 5.09, 49.34], [1.46, 2.99, 48.44], [7.04, 4.04, 47.6], [0.06, 1.94, 46.7], [0.87, 3.82, 45.23], [2.04, 2.16, 45.2], [7.09, 3.92, 42.15], [8.26, 2.26, 42.14], [0.69, 4.13, 40.67], [2.09, 2.03, 39.77], [7.67, 3.08, 38.92], [0.7, 0.99, 38.02], [1.5, 2.87, 36.54], [8.26, 5.39, 36.52], [7.72, 2.96, 33.47], [0.52, 1.3, 33.46], [1.33, 3.18, 31.98], [8.32, 5.25, 31.08], [8.31, 2.13, 30.23], [6.9, 4.23, 29.33], [2.09, 1.94, 27.97], [0.48, 4.48, 27.72], [0.86, 6.96, 50.81], [7.63, 9.5, 50.82], [0.06, 11.37, 49.34], [1.46, 9.27, 48.44], [7.04, 10.32, 47.6], [0.06, 8.22, 46.7], [0.87, 10.1, 45.23], [2.04, 8.44, 45.2], [7.09, 10.2, 42.15], [8.26, 8.53, 42.14], [0.69, 10.41, 40.67], [2.09, 8.31, 39.77], [7.67, 9.36, 38.92], [0.7, 7.27, 38.02], [1.5, 9.15, 36.54], [8.26, 11.67, 36.52], [7.72, 9.24, 33.47], [0.52, 7.58, 33.46], [1.33, 9.46, 31.98], [8.3, 11.57, 31.08], [8.31, 8.41, 30.23], [6.89, 10.51, 29.34], [2.14, 8.14, 27.8], [0.55, 10.67, 27.93], [3.65, 2.77, 50.81], [2.05, 5.31, 50.82], [2.85, 7.18, 49.34], [4.25, 5.08, 48.44], [1.46, 6.13, 47.6], [2.85, 4.03, 46.7], [3.66, 5.92, 45.23], [4.83, 4.25, 45.2], [1.51, 6.01, 42.15], [2.68, 4.35, 42.14], [3.48, 6.22, 40.67], [4.88, 4.13, 39.77], [2.09, 5.18, 38.92], [3.49, 3.08, 38.02], [4.3, 4.96, 36.54], [2.68, 7.49, 36.52], [2.14, 5.06, 33.47], [3.32, 3.39, 33.46], [4.12, 5.27, 31.98], [2.72, 7.37, 31.09], [2.73, 4.22, 30.23], [1.35, 6.31, 29.34], [4.93, 3.93, 27.73], [3.37, 6.51, 27.91], [3.65, 9.05, 50.81], [2.05, 11.59, 50.82], [2.85, 0.9, 49.34], [4.25, 11.36, 48.44], [1.46, 12.41, 47.6], [2.85, 10.31, 46.7], [3.66, 12.2, 45.23], [4.83, 10.53, 45.2], [1.51, 12.29, 42.15], [2.68, 10.63, 42.14], [3.48, 12.5, 40.67], [4.88, 10.41, 39.77], [2.09, 11.46, 38.92], [3.49, 9.36, 38.02], [4.3, 11.24, 36.54], [2.68, 1.21, 36.52], [2.14, 11.34, 33.47], [3.32, 9.67, 33.46], [4.12, 11.55, 31.98], [2.73, 1.06, 31.09], [2.73, 10.5, 30.23], [1.34, 0.03, 29.33], [4.88, 10.31, 27.91], [3.32, 0.33, 27.74], [6.44, 4.86, 50.81], [4.84, 7.41, 50.82], [5.64, 9.27, 49.34], [7.04, 7.17, 48.44], [4.25, 8.22, 47.6], [5.64, 6.13, 46.7], [6.45, 8.01, 45.23], [7.62, 6.35, 45.2], [4.3, 8.1, 42.15], [5.47, 6.44, 42.14], [6.28, 8.32, 40.67], [7.67, 6.22, 39.77], [4.88, 7.27, 38.92], [6.28, 5.17, 38.02], [7.09, 7.06, 36.54], [5.47, 9.58, 36.52], [4.93, 7.15, 33.47], [6.11, 5.49, 33.46], [6.91, 7.36, 31.98], [5.53, 9.45, 31.09], [5.52, 6.32, 30.23], [4.12, 8.41, 29.34], [7.7, 6.15, 27.94], [6.09, 8.68, 27.8], [6.44, 11.14, 50.81], [4.84, 1.13, 50.82], [5.64, 3.0, 49.34], [7.04, 0.89, 48.44], [4.25, 1.94, 47.6], [5.64, 12.41, 46.7], [6.45, 1.73, 45.23], [7.62, 0.07, 45.2], [4.3, 1.82, 42.15], [5.47, 0.16, 42.14], [6.28, 2.04, 40.67], [7.67, 12.5, 39.77], [4.88, 0.99, 38.92], [6.28, 11.45, 38.02], [7.09, 0.78, 36.54], [5.47, 3.3, 36.52], [4.93, 0.87, 33.47], [6.11, 11.77, 33.46], [6.91, 1.08, 31.98], [5.51, 3.2, 31.09], [5.52, 0.04, 30.23], [4.12, 2.13, 29.35], [7.77, 12.34, 27.72], [6.15, 2.32, 27.98]], "largest_force_eV_per_A": 0.015}, "notes_on_the_results": {"warnings": ["In r²SCAN's narrower gaps the two crystals' bands overlap, so charge that passes between them may make the offsets too small."]}, "run_times": ["structure search with the learned potential PET-MAD and D3 (228 atoms): 341 s on 16 vCPUs (AMD EPYC).", "r²SCAN+rVV10 potentials and edges of a bulk crystal in our DFT code, 2 runs (2 to 8 atoms): 4 to 9 s each on 16 vCPUs (AMD EPYC).", "HSE06 band edges of a bulk crystal in our DFT code, 2 runs (2 to 8 atoms): 5 to 6 s each on 16 vCPUs (AMD EPYC).", "r²SCAN+rVV10 relaxation of a slab in our DFT code, 3 runs (84 to 228 atoms): 91 to 1,223 s each on 16 vCPUs (Intel Xeon).", "r²SCAN+rVV10 single point of a slab in our DFT code, 3 runs (84 to 228 atoms): 113 to 899 s each on 16 vCPUs (Intel Xeon)."]}